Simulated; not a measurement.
{"formula": "La7Pd5In6Ge3", "space_group": "P-6", "property": "orbital make-up of the electronic states", "method": {"name": "r²SCAN, with Löwdin's projections of the states", "program": "our DFT code", "known_error": "In our tests on 61 crystals, our DFT code and VASP agreed within 0.05 eV on a centre and 1 point on a share nine times in ten, but another choice of orbitals often changes a share by 10 to 60% of itself, and typically moves a centre by 0.1 eV, or by 0.3 for an early metal's d and 0.7 for a metal's p."}, "notes": ["Our DFT code projects the states on free atoms' orbitals, made orthogonal by Löwdin's method, and our own script averages over energy, so counts and shares are approximate.", "A shell's centre is the mean energy of the middle 80% of its filled states, over all its element's atoms, and its marks are the means around their 10% and 90% points. Its count includes its share of the bonds, so a formally empty shell has one too.", "Energies are from the Fermi level, and states are counted down to −12 eV, or −17 for La 5d, In 5s, In 5p, Ge 4s and Ge 4p. A shell may have gaps between its marks, so its centre is a mean and needn't be a level. Weight in a distant band can pull a mark far out, and the centre too.", "Densities of states are of both spins, and are converged to about 5%, except beside narrow peaks and in dips. Those at the Fermi level are averaged over about 0.1 eV, so beside a steep edge they take in its tail.", "The rest of the states lies in shells that aren't named, such as most elements' outer s, or in no orbital, as between the atoms. Most metals' empty p shells aren't projected on, so their neighbours' counts and shares take in part of that weight.", "The d shell of La is wide enough to take in part of the neighbours' states, so its weight in the filled states and at the Fermi level can be too high.", "The f shell of La is empty in the free atom, so its count is mixed in from other states, and its weight in the filled states and at the Fermi level depends much on the projection.", "These states are calculated without spin–orbit coupling, which would split In 5p."], "values": {"filled_shells": {"La 5d": {"electrons_per_atom": 2.1, "centre_eV": -2.22, "lower_mark_eV": -6.1, "upper_mark_eV": -0.4}, "La 4f": {"electrons_per_atom": 0.2, "centre_eV": -1.63, "lower_mark_eV": -4.2, "upper_mark_eV": -0.3}, "Pd 4d": {"electrons_per_atom": 9.2, "centre_eV": -3.39, "lower_mark_eV": -4.3, "upper_mark_eV": -2.3}, "In 5s": {"electrons_per_atom": 1.1, "centre_eV": -5.55, "lower_mark_eV": -7.5, "upper_mark_eV": -2.1}, "In 5p": {"electrons_per_atom": 2.0, "centre_eV": -2.19, "lower_mark_eV": -5.6, "upper_mark_eV": -0.4}, "Ge 4s": {"electrons_per_atom": 1.3, "centre_eV": -8.47, "lower_mark_eV": -9.0, "upper_mark_eV": -4.4}, "Ge 4p": {"electrons_per_atom": 2.9, "centre_eV": -2.18, "lower_mark_eV": -4.5, "upper_mark_eV": -0.6}}, "states_at_the_fermi_level_per_eV_per_atom": 0.55, "mean_states_per_eV_per_atom_in_ranges_from_the_fermi_level": {"−1.5 to 0 eV": 0.63, "−0.3 to 0 eV": 0.44, "0 to 0.3 eV": 0.57, "0 to 1.5 eV": 0.59}, "shares_at_the_fermi_level_percent": {"La 5d": 47, "In 5p": 25, "Pd 4d": 6, "Ge 4p": 6, "La 4f": 4, "In 5s": 2, "the rest": 10}, "states_at_the_fermi_level_per_eV_per_atom_of_its_element": {"La 5d": 0.78, "La 4f": 0.073, "Pd 4d": 0.14, "In 5s": 0.031, "In 5p": 0.48, "Ge 4s": 0.01, "Ge 4p": 0.21}}, "structure": {"cell": {"a": 11.805, "c": 4.295}, "sites": [["La", "1a", 0, 0, 0], ["La", "3j", 0.0739, 0.3816, 0], ["La", "3j", 0.3793, 0.3004, 0], ["Pd", "1c", "1/3", "2/3", 0], ["Pd", "1e", "2/3", "1/3", 0], ["Pd", "3k", 0.2509, 0.0866, 0.5], ["In", "3k", 0.1654, 0.6459, 0.5], ["In", "3k", 0.5175, 0.169, 0.5], ["Ge", "3k", 0.0838, 0.8426, 0.5]], "relaxed_in": "r²SCAN", "starting_structure": "a guess, made by putting other elements into another crystal's structure, and relaxing or resizing it with learned potentials"}, "ground_state": {"method": "r²SCAN", "program": "our DFT code", "energy_above_hull_meV_per_atom": 0, "magnetic_order": "none"}, "notes_on_the_results": {"notes": ["Within 1.5 eV of the Fermi level the density of states, per eV and atom and averaged over about 0.1 eV, is highest (0.95) at the upper end of that range. Within 1.5 eV of the Fermi level it is lowest (0.42) at −0.15 eV."]}, "run_times": {"this_property": ["Our DFT code, r²SCAN single point with density of states (21 atoms, 128 k-points, 735-point k-mesh for the density of states): 3.6 min on 16 vCPUs (Intel Xeon)."]}}